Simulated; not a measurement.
{"property": "nucleation of a metal on a surface: a small cluster, flat against heaped", "metal": "Re", "atoms": 6, "substrate": "Ta(110)", "series": ["Re clusters on Ta(110), by the number of atoms", "Clusters of 6 atoms on Ta(110), by the metal", "Clusters of 6 Re atoms, by the substrate"], "slab": "The slab was cut from the bulk crystal, and its lowest 48 atoms are held. Its cell has 96 atoms.", "method": "Plane-wave PAW DFT, with a dipole correction, a 3×3 k-mesh and 0.15 eV of Gaussian smearing, from which the energies are extrapolated to none. r²SCAN+rVV10 (cutoff 450 eV) chose the structures. RPBE (420 eV) and PBEsol (420 eV) relaxed those again wherever they give a value, with no wider search. Each of these has its own lattice constant. In the DFT code each final energy had a search for lower electronic states with collinear spins, which doesn't try every magnetic order. There is no spin–orbit, zero-point or thermal term, and no vibrations were calculated. The free atom is in each method's lowest state, which needn't be the real atom's.", "search": "The learned potentials PET-MAD-S v1.6.0 and PET-OMat-S v1.0.0 (with D3) relaxed 200 random, grown and altered starts, and any that split or came within 4.3 Å of its periodic image was dropped. r²SCAN+rVV10 at 450 eV on a 2×2 k-mesh shifted off Γ began to relax 16 of their low structures, and went on with 5, of which 2 had the full settings. A potential also chose some of the relaxations' steps, but every structure here ends on DFT's own forces (at most 0.06 eV/Å, or 0.08 in the other relaxed methods).", "definitions": "A cluster is heaped if an atom sits on top of others, or stands over 1.2 Å above one and clearly further from the slab, so an upright one counts. Any other is called flat, and can be tilted, puckered or even three-dimensional. Either may be a saddle. One under which a bond of the slab has parted counts apart, as reacted. Reactions, alloying and defects weren't searched for. But for their difference, the energies are of the lower of flat and heaped, and a positive binding is a gain.", "known_errors": "This method missed our own marks against measurements. In r²SCAN+rVV10, dimers' binding on metals had a median error of 47% (0.09 eV; always guessing the measured median gives 34%), too strong in 6 of 14, with the right sign in 10 of 11 changes over 0.1 eV. Lone atoms' binding, nearly all on metals, had a median error of 26% (0.53 eV; always guessing the measured median gives 15%), too strong in 21 of 26, with the right sign in 48 of 62 changes over 0.1 eV. Whether the flat cluster of six is the lower gave the observed wetting in 50 of 59 pairs, and wrongly said 'wets' in 9 and 'does not wet' in 0, while guessing that metals alone are wetted gets 50. No nitride, silica or passivated face was among these. A search of twice the effort from another seed, on 25 random pairs of this sort, ended over 0.1 eV lower for 8 of 129 structures and as much higher for 1 (by at most 1.2 eV, or 11% of that one's binding against free atoms). It found 6 forms that the first hadn't, and missed 3. With a denser mesh (and a metal one layer thicker) or a wider sheet, the binding per atom of 12 clusters of four against free atoms moved by at most 0.09 eV (2%). Heaped less flat moved by at most 0.11 eV (10% of its mean size), but for one case whose new search missed the lowest heap, by 2.0 eV.", "energies_eV": {"heaped less flat, for the whole cluster (positive if flat is lower)": {"r²SCAN+rVV10": 2.04, "RPBE": 1.63, "PBEsol": 1.95}, "binding per atom, against lone adatoms": {"r²SCAN+rVV10": 0.29, "RPBE": 0.19, "PBEsol": 0.4}, "binding of the last atom, against a lone adatom": {"r²SCAN+rVV10": 0.72, "RPBE": 0.52, "PBEsol": 0.88}, "energy per atom over the bulk metal": {"r²SCAN+rVV10": 0.67, "RPBE": 0.55, "PBEsol": 0.77}, "binding per atom, against free atoms": {"r²SCAN+rVV10": 7.29, "RPBE": 6.5, "PBEsol": 8.01}, "binding against two clusters, of 4 and 2 atoms": {"r²SCAN+rVV10": 1.27, "RPBE": 1.04, "PBEsol": 1.43}, "binding against two clusters, of 3 and 3 atoms": {"r²SCAN+rVV10": 1.39, "RPBE": 1.0, "PBEsol": 1.54}}, "agreement_on_the_sign": {"heaped less flat, for the whole cluster (positive if flat is lower)": "all 3 methods agree", "binding per atom, against lone adatoms": "all 3 methods agree"}, "structures_in_r²SCAN+rVV10": {"surface_cell_ang": [[11.41, -8.07], [7.61, 10.76]], "flat": {"shape": "planar", "raised_atoms": 0, "distances_between_neighbours_ang": [2.52, 2.52, 2.52, 2.6, 2.6, 2.72, 2.72, 2.89, 2.9], "each_atom's_nearest_in_the_slab_ang": ["Ta 2.47, Ta 2.65", "Ta 2.47, Ta 2.65", "Ta 2.53, Ta 2.62", "Ta 2.52, Ta 2.62", "Ta 2.55, Ta 2.56", "Ta 2.55, Ta 2.56"], "heights_over_the_clean_slab's_highest_atom_but_H_ang": [1.89, 1.89, 1.93, 1.93, 2.06, 2.06], "largest_move_of_a_slab_atom_but_H_ang": 0.14, "bader_charge_e": -3.52, "atoms'_Hirshfeld_moments_muB": [0.0, 0.0, 0.0, 0.0, 0.0, 0.0], "moment_of_the_cell_muB": 0.0, "work_function_eV": 4.57, "binding_within_the_cluster_lifted_off_and_frozen_eV": 16.84, "binding_of_that_frozen_cluster_to_the_slab_eV": 26.9, "distance_to_its_periodic_image_ang": 7.8, "atoms_from_its_middle_ang": ["Re 2.21 1.19 -0.07", "Re -2.21 -1.19 -0.07", "Re 0.51 -1.16 -0.03", "Re -0.51 1.15 -0.03", "Re -3.11 1.16 0.10", "Re 3.10 -1.16 0.10"], "nearest_slab_atoms_ang": ["Ta -1.42 0.00 -2.08", "Ta 1.42 0.00 -2.08", "Ta -2.40 2.67 -1.83", "Ta 2.40 -2.67 -1.83", "Ta 4.27 0.01 -1.86", "Ta -4.27 -0.01 -1.86", "Ta -0.47 -2.73 -1.88", "Ta 0.48 2.73 -1.88", "Ta 3.36 2.72 -1.90", "Ta -3.36 -2.72 -1.90", "Ta -5.25 2.69 -1.84", "Ta 5.25 -2.69 -1.84"]}, "heaped": {"shape": "three-dimensional", "raised_atoms": 1, "distances_between_neighbours_ang": [2.38, 2.39, 2.43, 2.49, 2.61, 2.62, 2.85, 2.86, 2.94, 3.28], "each_atom's_nearest_in_the_slab_ang": ["Ta 2.49, Ta 2.70, Ta 2.82", "Ta 2.54, Ta 2.66", "Ta 2.50, Ta 2.70, Ta 2.82", "Ta 2.52, Ta 2.52", "Ta 2.44, Ta 2.57", "Ta 3.91"], "heights_over_the_clean_slab's_highest_atom_but_H_ang": [1.85, 2.11, 1.88, 2.0, 1.89, 3.66], "largest_move_of_a_slab_atom_but_H_ang": 0.2, "bader_charge_e": -3.12, "atoms'_Hirshfeld_moments_muB": [0.0, 0.0, 0.0, 0.0, 0.0, 0.0], "moment_of_the_cell_muB": 0.0, "work_function_eV": 4.39, "binding_within_the_cluster_lifted_off_and_frozen_eV": 17.05, "binding_of_that_frozen_cluster_to_the_slab_eV": 24.65, "distance_to_its_periodic_image_ang": 7.4, "atoms_from_its_middle_ang": ["Re -0.10 1.48 -0.38", "Re 1.21 -1.05 -0.12", "Re -1.72 -0.87 -0.36", "Re -2.70 1.56 -0.23", "Re 3.69 -1.06 -0.34", "Re -0.37 -0.06 1.43"], "nearest_slab_atoms_ang": ["Ta 2.82 -2.41 -2.18", "Ta -0.96 0.33 -2.41", "Ta -1.91 3.03 -2.12", "Ta -3.81 0.32 -2.13", "Ta 1.92 0.44 -2.06", "Ta 4.74 0.36 -2.21", "Ta -0.05 -2.37 -2.05", "Ta -2.97 -2.44 -2.16", "Ta 0.97 3.21 -2.16", "Ta 5.68 -2.33 -2.09", "Ta -4.75 3.01 -2.09"]}}, "lone_adatom": {"binding_against_the_free_atom_eV": {"r²SCAN+rVV10": 7.0, "RPBE": 6.31, "PBEsol": 7.61}, "in_r²SCAN+rVV10": {"each_atom's_nearest_in_the_slab_ang": ["Ta 2.44, Ta 2.44, Ta 2.74, Ta 2.74"], "heights_over_the_clean_slab's_highest_atom_but_H_ang": [1.64], "largest_move_of_a_slab_atom_but_H_ang": 0.14, "bader_charge_e": -1.03, "atoms'_Hirshfeld_moments_muB": [0.0], "moment_of_the_cell_muB": 0.0, "work_function_eV": 4.79}}, "free_atom's_unpaired_electrons": {"r²SCAN+rVV10": 5.0, "RPBE": 5.0, "PBEsol": 5.0}, "bulk_metal_cohesive_energy_eV": {"r²SCAN+rVV10": 7.96, "RPBE": 7.04, "PBEsol": 8.79}, "clean_slab_in_r²SCAN+rVV10": {"work_function_eV": 4.99}, "other_runs": "Those of the lone adatom, the clean slab and the other references are in this pair's record of two atoms, and each smaller cluster's in its own.", "run_times": ["search for a cluster's structures on the learned potential PET-MAD-S v1.6.0 (102 atoms): 505 s on 8 vCPUs (AMD EPYC).", "search for a cluster's structures on the learned potential PET-OMat-S v1.0.0 (102 atoms): 563 s on 8 vCPUs (AMD EPYC).", "r²SCAN+rVV10 points of a first look at a cluster (first steps chosen on PET-MAD-S v1.6.0, corrected to them), in the DFT code, 8 runs (102 atoms): 759 to 1,545 s each on 32 vCPUs (AMD EPYC, AMD EPYC 9755).", "r²SCAN+rVV10 points of a first look at a cluster (first steps chosen on PET-OMat-S v1.0.0, corrected to them), in the DFT code, 6 runs (102 atoms): 707 to 1,188 s each on 32 vCPUs (AMD EPYC, AMD EPYC 9755, Intel Xeon).", "r²SCAN+rVV10 points of a first look at a cluster (first steps chosen on PET-OMat-S v1.0.0, corrected to them), in the DFT code, 2 runs (102 atoms): 835 to 1,753 s each on 16 vCPUs (AMD EPYC, Intel Xeon 6975P-C).", "r²SCAN+rVV10 points that relax a cluster (first steps chosen on PET-OMat-S v1.0.0, corrected to them), in the DFT code (102 atoms): 569 s on 8 vCPUs (AMD EPYC 9755).", "r²SCAN+rVV10 points that relax a cluster (first steps chosen on PET-MAD-S v1.6.0, corrected to them), in the DFT code, 3 runs (102 atoms): 914 to 1,664 s each on 8 vCPUs (AMD EPYC 9755, Intel Xeon).", "relaxation of a cluster on the slab, with no result as it ran out of memory: 951 s on 16 vCPUs (AMD EPYC).", "r²SCAN+rVV10 points that relax a cluster (first steps chosen on PET-OMat-S v1.0.0, corrected to them), in the DFT code (102 atoms): 1,299 s on 32 vCPUs (Intel Xeon).", "r²SCAN+rVV10 points that relax a cluster, with the search for lower states (first steps chosen on PET-OMat-S v1.0.0, corrected to them), in the DFT code (102 atoms): 2,210 s on 32 vCPUs (Intel Xeon).", "r²SCAN+rVV10 points that relax a cluster, with the search for lower states (first steps chosen on PET-MAD-S v1.6.0, corrected to them), in the DFT code (102 atoms): 1,697 s on 32 vCPUs (Intel Xeon).", "RPBE points that relax a cluster, with the search for lower states (first steps chosen on PET-OMat-S v1.0.0, corrected to them), in the DFT code (102 atoms): 788 s on 32 vCPUs (Intel Xeon).", "PBEsol points that relax a cluster, with the search for lower states (first steps chosen on PET-OMat-S v1.0.0, corrected to them), in the DFT code (102 atoms): 335 s on 32 vCPUs (AMD EPYC).", "r²SCAN+rVV10 single points of a cluster lifted off its slab, with the search for lower states, in the DFT code, 2 runs (6 atoms): 467 to 603 s each on 8 vCPUs (AMD EPYC 9755).", "RPBE points that relax a cluster, with the search for lower states (first steps chosen on PET-MAD-S v1.6.0, corrected to them), in the DFT code (102 atoms): 532 s on 32 vCPUs (AMD EPYC).", "PBEsol points that relax a cluster, with the search for lower states (first steps chosen on PET-MAD-S v1.6.0, corrected to them), in the DFT code (102 atoms): 483 s on 32 vCPUs (Intel Xeon)."]}